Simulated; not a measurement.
{"formula": "CsCr3Se3", "space_group": "P6_3/m", "property": "orbital make-up of the electronic states", "method": {"name": "r²SCAN, with Löwdin's projections of the states", "program": "our DFT code", "known_error": "In our tests on 61 crystals, our DFT code and VASP agreed within 0.05 eV on a centre and 1 point on a share nine times in ten, but another choice of orbitals often changes a share by 10 to 60% of itself, and typically moves a centre by 0.1 eV, or by 0.3 for an early metal's d and 0.7 for a metal's p."}, "notes": ["Our DFT code projects the states on free atoms' orbitals, made orthogonal by Löwdin's method, and our own script averages over energy, so counts and shares are approximate.", "A shell's centre is the mean energy of the middle 80% of its filled states, over all its element's atoms, and its marks are the means around their 10% and 90% points. Its count includes its share of the bonds, so a formally empty shell has one too.", "Energies are from the valence-band top, and states are counted down to −17 eV. A shell may have gaps between its marks, so its centre is a mean and needn't be a level. Weight in a distant band can pull a mark far out, and the centre too.", "The shares of the highest filled and the lowest empty state are means over any states that are degenerate with them. Those within 0.3 eV can differ, since a flatter band nearby can outweigh that state.", "The rest of the states lies in shells that aren't named, such as most elements' outer s, or in no orbital, as between the atoms. Most metals' empty p shells aren't projected on, so their neighbours' counts and shares take in part of that weight.", "The empty d shell of Cs isn't projected on, so the other atoms' shares take in part of that weight.", "These states are calculated without spin–orbit coupling, which would split Cs 5p and Se 4p.", "The remaining notes are on the crystal's structure and ground state.", "r²SCAN can choose the wrong magnetic order, or give one to a crystal that really has none."], "caution": "The crystal's structure or ground state is in some doubt; see the notes after the results.", "values": {"filled_shells": {"Cs 5p": {"electrons_per_atom": 6.0, "centre_eV": -8.92, "lower_mark_eV": -9.1, "upper_mark_eV": -8.8}, "Cr 3d": {"electrons_per_atom": 4.9, "centre_eV": -1.62, "lower_mark_eV": -4.0, "upper_mark_eV": -0.3}, "Se 4p": {"electrons_per_atom": 4.8, "centre_eV": -3.14, "lower_mark_eV": -4.7, "upper_mark_eV": -1.0}}, "shares_within_0.3_eV_of_the_valence_band_top_percent": {"Cr 3d": 76, "Se 4p": 17, "the rest": 7}, "shares_within_0.3_eV_of_the_conduction_band_bottom_percent": {"Cr 3d": 64, "Se 4p": 27, "the rest": 10}, "shares_of_the_highest_filled_state_percent": {"Cr 3d": 74, "Se 4p": 20, "the rest": 6}, "shares_of_the_lowest_empty_state_percent": {"Cr 3d": 65, "Se 4p": 23, "the rest": 13}}, "structure": {"cell": {"a": 9.642, "c": 4.542}, "sites": [["Cs", "2c", "1/3", "2/3", 0.25], ["Cr", "6h", 0.0294, 0.1935, 0.25], ["Se", "6h", 0.3251, 0.2749, 0.25]], "relaxed_in": "r²SCAN", "starting_structure": "a guess, made by putting other elements into another crystal's structure, and relaxing or resizing it with learned potentials"}, "ground_state": {"method": "r²SCAN", "program": "our DFT code", "energy_above_hull_meV_per_atom": 0, "magnetic_order": "antiferromagnetic"}, "notes_on_the_results": {"notes": ["The highest energy at which Cs 5p holds most of the states is −8.77 eV, and the next band begins 3.50 eV above that.", "The remaining notes are on the crystal's structure and ground state.", "Without a U, the gap in r²SCAN of a compound with moments on an open d shell can be several times too narrow."]}, "run_times": {"this_property": ["Our DFT code, r²SCAN single point with density of states (14 atoms, 112 k-points, 588-point k-mesh for the density of states, spin-polarised): 2.1 min on 16 vCPUs (Intel Xeon)."]}}